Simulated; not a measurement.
{"formula": "Cs2RaP2O6", "space_group": "R-3m", "property": "band gap", "method": {"name": "HSE06, without phonons or spin–orbit coupling, but for the values that name the coupling", "program": "dft", "known_error": "In our tests on crystals other than halides to which it gave 4 to 6 eV, HSE06 missed 14 measured band gaps by 0.4 eV on average, nearly always too narrow, and 28 edges of absorption by as much, either way."}, "notes": ["The change that spin–orbit coupling makes to the gap is from HSE06 made self-consistent with it.", "Coordinates of k are in the reciprocal axes of the conventional cell.", "The remaining notes are on the crystal's structure and ground state.", "Nearly all the compounds of Ra from which the hull is built are copies of like elements' compounds, so a missing competing phase is likelier than usual."], "structure": {"cell": {"a": 6.361, "c": 18.863}, "sites": [["Cs", "6c", 0, 0, 0.2255], ["Ra", "3a", 0, 0, 0], ["P", "6c", 0, 0, 0.4419], ["O", "18h", 0.1337, 0.8663, 0.5813]], "relaxed_in": "r²SCAN", "starting_structure": "a guess, made by putting other elements into another crystal's structure, with its cell estimated from like compounds, by learned potentials and a fit to DFT's volumes"}, "values": {"band_gap_eV": 5.76, "gap_type": "indirect", "valence_top_at": "zone-boundary point k = (0.5, 0, 0.5)", "conduction_bottom_at": "Γ", "least_direct_gap_eV": 6.24, "least_direct_gap_at": "Γ", "band_gap_with_spin_orbit_eV": 5.75, "least_direct_gap_with_spin_orbit_eV": 6.24}, "ground_state": {"method": "r²SCAN", "program": "dft", "energy_above_hull_meV_per_atom": 12, "band_gap_eV": 5.0, "band_gap_with_spin_orbit_eV": 5.0, "magnetic_order": "none"}, "run_times": {"this_property": ["HSE06 single point with band energies, 2 runs (11 atoms, 25 k-points): 18 s (bands at 1 k-point) and 20 s (bands at 3 k-points) on 16 vCPUs (Intel Xeon).", "HSE06+SOC single point with band energies (11 atoms, 25 k-points, bands at 1 k-point): 2.8 min on 32 vCPUs (Intel Xeon).", "Together these used 1.7 vCPU-hours."]}}